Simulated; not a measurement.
{"film": "amorphous In–Zn oxide (In:Zn = 5:1)", "defect": "an added H₂ molecule", "series": "H₂ molecules in amorphous In–Zn oxide (In:Zn = 5:1), from site to site", "method": "Plane-wave PAW DFT in our DFT code, at the one k-point (¼, ¼, ¼) and at the film's own fixed lattice. r²SCAN found the structures, with the middle of a smooth cutoff at 330 eV in the searches and then at 540 eV. HSE06, DD-PBE0 and HISS are single points at those structures, at 510 eV. DD-PBE0 has 1/ε∞ = 0.244 of exact exchange, by the film's calculated ε∞, and HISS is a double range-separated hybrid. An even number of electrons was relaxed without spin, and then tested for a lower magnetic state in r²SCAN, but in the hybrids only at saddles with a narrow gap. \"HSE06, relaxed\" is no single point, but has each structure converged again in HSE06. At each charge DFT relaxed starting structures about the site, and for a full shell that stayed there a learned potential proposed more. The lowest form at the site was taken, which needn't be the lowest in the cell. Where hops were searched, it then settled, step by step, into any lower minimum that it reaches with its electrons kept, either over less than 0.2 eV or, if that minimum is no hop away, by a way no higher than its lowest hop. Values are for the settled form unless they say otherwise. Only intact H₂ was searched, and a split pair may lie lower. Its turning is treated as a harmonic vibration, which is crude in a wide void. A hop moves an O or H by over 1.5 Å to another site, or changes what an H is bonded to. It keeps any trapped electrons at every minimum and saddle on its way, and in r²SCAN has a barrier back of at least 0.15 eV. Its barrier is r²SCAN's highest saddle over the start, with no zero-point energy or correction for images. Where it has several, those within 0.1 eV of that one were tested too, and some lower ones, as where its prefactor is large. Its rate adds the waiting time over any of them that lengthens the wait by a quarter or more in some method. An untested one may still be the slowest. A rate is along that one way, and counts no time in any minimum but the start. A hop's end may fall further. A single hop may be undone, so these aren't the activation energies of diffusion. Climbing-image nudged elastic bands (NEBs) ran towards the likeliest neighbouring minima. A saddle was sought at each hump, and any that converged was relaxed down both sides, until saddles, or NEBs with no hump, joined the two ends, or a few rounds had run. The lowest hops found are given, with each sort of end in turn. Rates are from harmonic transition-state theory with quantum modes and no thermal expansion, times Skodje and Truhlar's tunnelling factor for a parabolic barrier. A prefactor is one saddle's rate divided by exp(−barrier/kT), so it includes the zero-point energy, which the barrier leaves out. Every method's rate has r²SCAN's prefactor, in which any other mode within 15 cm⁻¹ of zero counts as 15. The modes are the whole cell's, at the lower cutoff. Structures and charges are r²SCAN's. In, Ga and Zn count as bonded to O within 2.65, 2.35 and 2.5 Å, and to H within 2.45, 2.2 and 2.25. A bond to O is broken or made if it passes that by 0.15 Å on both sides. Coordinates are in Å from the O, the vacant site, the H or the middle of two H.", "film's_making": "The film is modelled by 7 cubic, periodic and stoichiometric cells of 174 atoms, with no surface and no hydrogen of their own. A learned potential cooled each from a melt, at 30 K/ps from 1,900 to 700 K, at no pressure. Most compositions were cooled more slowly, but those like this one then tend to crystallise. 1 more of this film's cells was dropped for beginning to crystallise. r²SCAN relaxed the cells to zero pressure, though a cube keeps a shear stress of about 1 GPa, and aged them: it put a vacancy (neutral, and +2) or a proton at each O, or a hydride beside each metal atom, relaxed, undid that and relaxed again, and kept any form that was over 0.04 eV lower with no O–O or metal–metal bond. A wider search can still find lower ones. A sputtered or ALD film isn't made so, and its structure may differ.", "known_errors": "At 34 sites r²SCAN's search was repeated with twice the effort and another seed. Of their 50 lowest barriers, 37 stayed within 0.05 eV. The rest moved by a median of 24%, and three several-fold, mostly as the defect began in another form. At the full cutoff and with opposite finite differences, 12 hops' r²SCAN prefactors moved by 0.08 of a decade (root mean square; 20%), but the harmonic approximation itself wasn't tested. Converged again in cells eight times as large, in r²SCAN at the lower cutoff, 61 barriers moved by 0.10 eV (root mean square; 12% of their mean), and most where the defect rearranges the film widely. Nine more had saddles whose filled level lay over r²SCAN's conduction edge or within 0.3 eV of it, and at least four of those ionised. Even with their electrons kept at the defect, the nine fell by 25% on average (17% in HSE06 at those structures), and two by over 75%. At the same structures, 31 r²SCAN barriers differed in VASP by 0.05 eV (root mean square; 6%). Against the RPA at the same structures, 36 barriers of defects with H were on average 12% lower in r²SCAN, and 7 to 8% in HSE06 and DD-PBE0, while HISS's scattered by 12%. For 24 of bare vacancies, the root mean square difference was 5% in HSE06 and DD-PBE0, 10% in r²SCAN and 14% in HISS.", "lab_check": "We found no measured barrier or rate that is known to be this defect's, so these values are unchecked. Models of films' anneals and transistors' drift that were built on like calculations have missed their tests against measurements.", "cell": {"atoms": "In60 Zn12 O102", "side_Å": 13.26, "film's_density_g/cm³": 6.63}, "site": "cell 7, site 72, an O that was chosen beside its cell's widest void", "charges": [{"charge": "0", "start": {"hydrogen_is": "H₂", "hydrogen": [{"nearest_O_Å": 2.138, "other_H_Å": 0.747, "Bader_charge_e": -0.04}, {"nearest_O_Å": 2.1, "other_H_Å": 0.747, "Bader_charge_e": 0.02}]}, "search": "33 relaxations at neighbouring places, 33 NEBs and 33 saddles", "hops": [{"hop": "from H₂ to one H on metal and a hydroxyl", "saddles_on_the_way": 2, "H_moves_Å": [1.19, 2.39], "film's_change": {"furthest_move": "O by 1.65 Å", "move_over_0.5_Å": "3 O", "bonds_broken": "3 In–O and 1 Zn–O", "bonds_made": "1 In–O and 1 Zn–O"}, "saddle": {"its_unstable_mode_moves_most": "H", "hydrogen": [{"nearest_O_Å": 1.237, "next_O_Å": 2.55, "between_those_O_Å": 3.02, "nearest_O's_metals": "In at 2.19 Å (6 O), In at 2.19 Å (5 O), In at 2.24 Å (6 O)", "other_H_Å": 0.975, "Bader_charge_e": 0.39}, {"nearest_O_Å": 2.209, "its_metals": "In at 2.01 Å (5 O)", "other_H_Å": 0.975, "Bader_charge_e": -0.39}], "atoms_within_3.5_Å_of_the_moving_H_xyz": "H 0.00 0.00 0.00; H 0.35 -0.91 -0.07; O -0.33 1.19 0.07; In -0.96 -2.02 0.97; In 1.63 1.72 -0.88; O -0.07 -0.63 2.47; O -2.55 -0.71 0.12; In -2.20 1.13 -1.06; In -0.66 1.37 2.22; O 2.64 0.70 0.94; O 2.63 -0.05 -1.71; O -0.33 -3.00 -0.86; In 1.98 -0.77 2.32; O 0.41 1.89 -2.65", "imaginary_wavenumber_cm⁻¹": 779}, "end": {"hydrogen_is": "one H on metal and a hydroxyl", "hydrogen": [{"nearest_O_Å": 0.978, "next_O_Å": 2.54, "between_those_O_Å": 2.91, "nearest_O's_metals": "In at 2.28 Å (5 O), In at 2.28 Å (6 O), In at 2.34 Å (6 O)", "other_H_Å": 1.609, "Bader_charge_e": 0.56}, {"nearest_O_Å": 2.498, "its_metals": "In at 1.82 Å (4 O), In at 2.13 Å (5 O)", "other_H_Å": 1.609, "Bader_charge_e": -0.47}]}, "end_over_the_start_eV": {"r²SCAN": 0.25, "HSE06": 0.15, "DD-PBE0": 0.15, "HISS": 0.2, "HSE06, relaxed": 0.15}, "barrier_eV": {"r²SCAN": 0.59, "HSE06": 0.65, "DD-PBE0": 0.65, "HISS": 0.85, "HSE06, relaxed": 0.64}, "barrier's_range_across_methods": {"eV": 0.26, "percent_of_their_mean": 38}, "zero-point_change_eV": -0.06, "other_saddles_that_slow_it": [{"over_r²SCAN's_highest_eV": {"r²SCAN": -0.1, "HSE06": -0.18, "DD-PBE0": -0.18, "HISS": -0.19}, "imaginary_wavenumber_cm⁻¹": 73, "zero-point_change_eV": 0.04, "prefactor_THz": {"100 °C": 2.7, "250 °C": 3.3, "400 °C": 3.4}}], "rates": {"100 °C": {"prefactor_THz": 70.0, "log10_of_the_rate_per_second": {"r²SCAN": 5.5, "HSE06": 5.0, "DD-PBE0": 5.0, "HISS": 2.4, "HSE06, relaxed": 5.1}, "range_in_decades": 3.2, "H's_rate_over_D's": 1.6}, "250 °C": {"prefactor_THz": 32.0, "log10_of_the_rate_per_second": {"r²SCAN": 7.5, "HSE06": 7.2, "DD-PBE0": 7.2, "HISS": 5.3, "HSE06, relaxed": 7.2}, "range_in_decades": 2.2, "H's_rate_over_D's": 1.6}, "400 °C": {"prefactor_THz": 20.0, "log10_of_the_rate_per_second": {"r²SCAN": 8.6, "HSE06": 8.3, "DD-PBE0": 8.3, "HISS": 6.9, "HSE06, relaxed": 8.4}, "range_in_decades": 1.7, "H's_rate_over_D's": 1.5}}, "notes": ["Its rates, and H's over D's (in r²SCAN), count the other saddle given too, while the barrier and the prefactor beside them are those of r²SCAN's highest alone. A height over it is from single points at both saddles, as the search left them, with spin tested only at a narrow gap. Relaxed HSE06 takes HSE06's."]}, {"hop": "from H₂ to one H on metal and a hydroxyl", "saddles_on_the_way": 1, "H_moves_Å": [2.29, 2.21], "film's_change": {"furthest_move": "O by 1.42 Å", "move_over_0.5_Å": "4 O", "bonds_broken": "2 In–O", "bonds_made": "3 In–O"}, "saddle": {"its_unstable_mode_moves_most": "H", "hydrogen": [{"nearest_O_Å": 1.472, "its_metals": "In at 2.39 Å (5 O)", "other_H_Å": 0.86, "Bader_charge_e": 0.29}, {"nearest_O_Å": 2.331, "its_metals": "In at 2.15 Å (5 O)", "other_H_Å": 0.86, "Bader_charge_e": -0.33}], "atoms_within_3.5_Å_of_the_moving_H_xyz": "H 0.00 0.00 0.00; H -0.53 -0.66 0.16; O 0.93 1.09 -0.33; In -1.85 0.44 1.45; O 0.05 0.90 2.36; In 1.20 0.16 -2.32; O -2.05 1.68 -0.37; O 1.28 -1.82 -1.55; In 2.09 1.02 1.53; In -0.18 2.80 -0.80; In -0.68 -2.45 -1.53; O -0.91 -0.86 -2.90; In -2.36 0.48 -2.11; O -0.38 1.63 -2.74; O -2.66 -1.61 -1.05; O 3.12 -0.75 0.70; O -2.02 -1.53 2.28", "imaginary_wavenumber_cm⁻¹": 385}, "end": {"hydrogen_is": "one H on metal and a hydroxyl", "hydrogen": [{"nearest_O_Å": 0.985, "next_O_Å": 2.45, "between_those_O_Å": 2.81, "nearest_O's_metals": "In at 2.19 Å (6 O), In at 2.26 Å (6 O), In at 2.34 Å (6 O)", "other_H_Å": 1.565, "Bader_charge_e": 0.55}, {"nearest_O_Å": 2.518, "its_metals": "In at 1.86 Å (5 O), In at 2.35 Å (5 O)", "other_H_Å": 1.565, "Bader_charge_e": -0.46}]}, "end_over_the_start_eV": {"r²SCAN": 0.15, "HSE06": 0.07, "DD-PBE0": 0.08, "HISS": 0.11, "HSE06, relaxed": 0.05}, "barrier_eV": {"r²SCAN": 0.7, "HSE06": 0.75, "DD-PBE0": 0.75, "HISS": 0.84, "HSE06, relaxed": 0.74}, "barrier's_range_across_methods": {"eV": 0.14, "percent_of_their_mean": 18}, "zero-point_change_eV": 0.0, "rates": {"100 °C": {"prefactor_THz": 1.5, "log10_of_the_rate_per_second": {"r²SCAN": 2.7, "HSE06": 2.1, "DD-PBE0": 2.0, "HISS": 0.8, "HSE06, relaxed": 2.2}, "range_in_decades": 1.9, "H's_rate_over_D's": 1.7}, "250 °C": {"prefactor_THz": 1.1, "log10_of_the_rate_per_second": {"r²SCAN": 5.3, "HSE06": 4.8, "DD-PBE0": 4.8, "HISS": 3.9, "HSE06, relaxed": 4.9}, "range_in_decades": 1.3, "H's_rate_over_D's": 1.7}, "400 °C": {"prefactor_THz": 0.89, "log10_of_the_rate_per_second": {"r²SCAN": 6.7, "HSE06": 6.3, "DD-PBE0": 6.3, "HISS": 5.7, "HSE06, relaxed": 6.4}, "range_in_decades": 1.0, "H's_rate_over_D's": 1.7}}}, {"hop": "H₂ moves to another place", "saddles_on_the_way": 3, "H_moves_Å": [4.44, 4.3], "film's_change": {"furthest_move": "Zn by 1.10 Å", "move_over_0.5_Å": "1 Zn and 2 O", "bonds_broken": "1 Zn–O", "bonds_made": "1 Zn–O"}, "saddle": {"its_unstable_mode_moves_most": "H", "hydrogen": [{"nearest_O_Å": 2.145, "its_metals": "Zn at 2.09 Å (4 O), In at 2.41 Å (6 O)", "other_H_Å": 0.753, "Bader_charge_e": -0.1}, {"nearest_O_Å": 1.821, "its_metals": "Zn at 2.16 Å (4 O)", "other_H_Å": 0.753, "Bader_charge_e": 0.07}], "atoms_within_3.5_Å_of_the_moving_H_xyz": "H 0.00 0.00 0.00; H -0.07 0.73 -0.17; Zn 0.95 -1.67 0.82; O 1.56 -1.12 -0.95; Zn 0.21 1.40 1.86; In -0.09 -0.73 -2.29; O -0.75 2.31 0.44; O -0.93 -2.17 0.72; O 1.35 -0.20 2.11; O -1.92 0.14 -1.63; In -2.53 1.41 0.08; In 2.93 0.60 -1.08; O 1.49 0.94 -2.66; O -1.20 0.31 3.07; O -3.30 -0.41 0.79; In -2.09 -1.47 2.29", "imaginary_wavenumber_cm⁻¹": 294}, "end": {"hydrogen_is": "H₂", "hydrogen": [{"nearest_O_Å": 2.067, "its_metals": "In at 2.36 Å (6 O)", "other_H_Å": 0.749, "Bader_charge_e": -0.02}, {"nearest_O_Å": 2.107, "its_metals": "In at 2.25 Å (6 O)", "other_H_Å": 0.749, "Bader_charge_e": 0.01}]}, "end_over_the_start_eV": {"r²SCAN": 0.57, "HSE06": 0.56, "DD-PBE0": 0.56, "HISS": 0.58, "HSE06, relaxed": 0.56}, "barrier_eV": {"r²SCAN": 0.86, "HSE06": 0.84, "DD-PBE0": 0.84, "HISS": 0.87, "HSE06, relaxed": 0.84}, "barrier's_range_across_methods": {"eV": 0.04, "percent_of_their_mean": 4}, "zero-point_change_eV": 0.03, "rates": {"100 °C": {"prefactor_THz": 2.0, "log10_of_the_rate_per_second": {"r²SCAN": 0.6, "HSE06": 1.0, "DD-PBE0": 1.0, "HISS": 0.5, "HSE06, relaxed": 0.9}, "range_in_decades": 0.5, "H's_rate_over_D's": 1.2}, "250 °C": {"prefactor_THz": 2.3, "log10_of_the_rate_per_second": {"r²SCAN": 4.0, "HSE06": 4.3, "DD-PBE0": 4.3, "HISS": 4.0, "HSE06, relaxed": 4.3}, "range_in_decades": 0.3, "H's_rate_over_D's": 1.3}, "400 °C": {"prefactor_THz": 2.5, "log10_of_the_rate_per_second": {"r²SCAN": 5.9, "HSE06": 6.1, "DD-PBE0": 6.1, "HISS": 5.9, "HSE06, relaxed": 6.1}, "range_in_decades": 0.3, "H's_rate_over_D's": 1.3}}}]}], "note_on_the_runs": "A run of rough relaxations has up to four, with the time of all and the steps of the longest.", "run_times": ["rough r²SCAN relaxations of a search, in our DFT code, 9 runs (176 atoms): 144 to 623 s each on 8 vCPUs (AMD EPYC).", "rough r²SCAN bands, with their saddles and descents, in our DFT code, 33 runs (176 atoms): 131 to 3,902 s each on 8 vCPUs (AMD EPYC, Intel Xeon).", "r²SCAN saddle search and single point, in our DFT code, 3 runs (176 atoms): 248 to 256 s each on 8 vCPUs (AMD EPYC).", "single points in HSE06, DD-PBE0, HISS, with the search for lower states, in our DFT code, 6 runs (176 atoms): 38 to 59 s each on one H200.", "HSE06 saddle search and single point, in our DFT code, 3 runs (176 atoms): 29 to 31 s each on one H200.", "r²SCAN relaxation and single point, in our DFT code, 3 runs (176 atoms): 162 to 186 s each on 8 vCPUs (AMD EPYC).", "HSE06 relaxation and single point, in our DFT code, 3 runs (176 atoms): 21 to 25 s each on one H200.", "the whole cell's rough r²SCAN force constants, by finite differences, in our DFT code, 4 runs (176 atoms): 187 to 236 s each on one H200.", "the whole cell's rough r²SCAN force constants, by finite differences, in our DFT code (176 atoms): 236 s on one H100.", "single points in r²SCAN, HSE06, DD-PBE0, HISS, with the search for lower states, in our DFT code, 2 runs (176 atoms): 43 to 46 s each on one H100."]}